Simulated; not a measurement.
{"title": "Ordered monolayers of R–NH₂ (R = dodecyl) on bare CoSi₂(111), ending in a Si–Co–Si trilayer", "method": "Plane-wave PAW DFT in VASP 6.6.1, at 0 K with no vibrations. rev-vdW-DF2 relaxed the structures, and r²SCAN+rVV10, optB88-vdW and BEEF-vdW are single points on those. The three vdW-DFs use VASP's recommended PAW datasets at 500 eV, and r²SCAN+rVV10 harder ones at 600 eV. The single points have real-space projectors, a dipole correction and on a metal a finer mesh of k-points than the relaxations. Smearing is Gaussian, of 0.15 eV on a metal and otherwise 0.03, and energies are extrapolated to none. At each density, rigid molecules with extended chains were packed from random starts, the learned potential PET-MAD-S with D3 relaxed and varied the best of those, and DFT relaxed the lowest few. The free molecule is the lowest of up to four conformers, with its chain extended. Where a layer seemed to lie too high it had a further start, which was built from a like layer with another tail or on a like face, or came from a longer search on the potential.", "known_errors": "This kind of calculation missed our marks against measured monolayers, each of which was compared at its measured density, or else at the one with the lowest energy per molecule. For 33 layers the change of work function was off by 0.5 to 0.6 eV (69 to 87%, by the functional), mostly too negative, which is about as poor as guessing one value. Only 8 of those were measured from a clean face, and there rev-vdW-DF2 was off by 0.4 eV (56%). The tilts of 22 were off by 23° (109%), mostly too large. The thicknesses of 13 were off by 18%, and the densities of 18 by 19%, both mostly too small. The energies are unchecked. A second, harder search of 55 random layers found a packing over 0.1 eV lower for 3 of them, by up to 0.3 eV (16%). It moved their changes of work function, which depend strongly on the packing, by about 0.14 eV (12%) on average, and by up to 1.6 eV. Finer k-points moved 16 layers' energies by at most 0.02 eV (0.3% on average). The layer is a perfect crystal with at most three molecules in its cell, on a flat face. So small a cell can space the heads unevenly, which overstates a layer's crowding. A real layer has disordered chains, domains and pinholes, and may rebuild the face, as thiolates do on Cu, Ag and Au by binding adatoms. The search started from the stated form of the head, with acidic protons free to move, so another form may be lower. No barrier to forming the layer, or to its falling apart, was calculated. The energies leave out the entropy that a gas loses on binding, and any solvent, so they don't by themselves say which density forms. ", "face": {"name": "bare CoSi₂(111), ending in a Si–Co–Si trilayer", "made": "The slab was cut from the bulk crystal, with 3 Si–Co–Si trilayers. The lowest is held at the bulk's places. It keeps the lattice constants of r²SCAN+rVV10, and was relaxed again in each layer's own cell."}, "molecule": {"formula": "C₁₂H₂₇N", "smiles": "NCCCCCCCCCCCC", "R": "dodecyl"}, "equation": "R–NH₂ → RNH₂*", "notation": "* marks what is on the face, and a negative energy is downhill from the clean face and the gas. A tilt is from the face's normal, and the thickness runs from the clean face's highest atom to each molecule's highest, both other than H, and is averaged over the cell's molecules. The change of work function is that of the vacuum level over the face, against that under the slab.", "layers": [{"molecules_per_nm²": 5.47, "area_per_molecule_Å²": 18.3, "molecules_in_the_cell": 2, "k_points": "7×7", "energy_per_area_in_rev-vdW-DF2_eV_per_nm²": -5.5, "work_function_of_the_clean_slab_eV": {"rev-vdW-DF2": 5.31, "r²SCAN+rVV10": 5.34, "optB88-vdW": 5.31, "BEEF-vdW": 5.36}, "thickness_Å": 14.7, "gauche_bonds_within_the_cell's_tails": 0, "each_molecule's_bonds_to_the_face_Å": ["N–Si 1.97", "none"], "packings_relaxed_with_the_potential": 80, "DFT's_other_packings_above_it_eV_per_molecule": [0.06, 0.19, 0.4], "notes_on_the_results": {"doubts": ["Not every molecule has a bond to the face, going by distances."]}}, {"molecules_per_nm²": 4.1, "area_per_molecule_Å²": 24.4, "molecules_in_the_cell": 2, "k_points": "6×6", "energy_per_area_in_rev-vdW-DF2_eV_per_nm²": -6.9, "work_function_of_the_clean_slab_eV": {"rev-vdW-DF2": 5.32, "r²SCAN+rVV10": 5.34, "optB88-vdW": 5.32, "BEEF-vdW": 5.37}, "thickness_Å": 13.7, "gauche_bonds_within_the_cell's_tails": 0, "each_molecule's_bonds_to_the_face_Å": ["none", "N–Si 1.96"], "packings_relaxed_with_the_potential": 80, "DFT's_other_packings_above_it_eV_per_molecule": [0.05, 0.11], "notes_on_the_results": {"doubts": ["Not every molecule has a bond to the face, going by distances."]}}, {"molecules_per_nm²": 3.28, "area_per_molecule_Å²": 30.5, "molecules_in_the_cell": 2, "k_points": "5×7", "energy_per_area_in_rev-vdW-DF2_eV_per_nm²": -5.8, "work_function_of_the_clean_slab_eV": {"rev-vdW-DF2": 5.32, "r²SCAN+rVV10": 5.34, "optB88-vdW": 5.32, "BEEF-vdW": 5.37}, "thickness_Å": 10.7, "gauche_bonds_within_the_cell's_tails": 0, "each_molecule's_bonds_to_the_face_Å": ["N–Si 2.05", "N–Si 2.05"], "packings_relaxed_with_the_potential": 80, "DFT's_other_packings_above_it_eV_per_molecule": [0.05, 0.06]}], "between_the_densities": {"molecules_per_nm²_with_the_lowest_energy_per_molecule": {"rev-vdW-DF2": 3.28, "r²SCAN+rVV10": 3.28, "optB88-vdW": 3.28, "BEEF-vdW": 4.1}, "one_density_is_within_0.05_eV_of_the_lowest_in_every_method": false, "energy_of_each_added_molecule_eV": {"from 3.28 to 4.10 per nm²": {"rev-vdW-DF2": -1.3, "r²SCAN+rVV10": -1.3, "optB88-vdW": -1.8, "BEEF-vdW": -1.6}}, "note": "An added molecule's energy is a small difference between two layers, which magnifies their errors several times."}, "structure_of_one_layer": {"molecules_per_nm²": 3.28, "cell_Å": [[-9.382, 3.25, 0.0], [0.0, -6.5, 0.0], [0.0, 0.0, 42.0]], "atoms_Å": ["Si -1.88 -3.25 1.00 held", "Co 0.00 -4.33 1.77 held", "Si -3.75 -2.17 2.53 held", "Si -5.62 -1.09 4.05", "Co -7.49 -2.18 4.87", "Si -7.50 -0.00 5.64", "Si -3.75 -2.18 7.22", "Co -5.64 -3.27 8.06", "Si -5.62 -1.09 8.71", "Si -3.75 0.00 1.00 held", "Co -1.88 -1.08 1.77 held", "Si -5.63 1.08 2.53 held", "Si -7.50 2.15 4.06", "Co -9.38 1.08 4.87", "Si -9.38 3.24 5.68", "Si -5.62 1.08 7.20", "Co -7.48 -0.04 7.93", "Si -7.52 2.15 8.72", "Si -7.51 0.00 1.00 held", "Co -5.63 -1.08 1.77 held", "Si 0.00 -2.17 2.53 held", "Si -1.88 -1.09 4.07", "Co -3.76 -2.17 4.89", "Si -3.74 0.00 5.68", "Si -9.36 1.06 7.21", "Co -1.86 -3.24 8.01", "Si -1.87 -1.08 8.72", "Si 0.00 0.00 1.00 held", "Co -7.51 2.17 1.77 held", "Si -1.88 -5.42 2.53 held", "Si -3.74 -4.34 4.05", "Co -5.62 1.09 4.88", "Si -5.63 -3.26 5.72", "Si -1.86 -5.41 7.20", "Co -3.74 0.00 7.97", "Si -3.74 -4.33 8.70", "Si -5.63 -3.25 1.00 held", "Co -3.75 -4.33 1.77 held", "Si -7.51 -2.17 2.53 held", "Si -9.37 -1.10 4.05", "Co -1.87 -5.42 4.88", "Si -1.88 -3.24 5.70", "Si -7.50 -2.19 7.19", "Co -9.38 3.22 8.00", "Si -9.38 -1.11 8.70", "N -2.35 -1.18 10.71", "C -2.30 0.09 11.50", "C -0.91 0.39 12.03", "C -0.86 1.73 12.76", "C 0.50 2.01 13.41", "C 0.54 3.34 14.18", "C 1.84 3.55 14.96", "C 1.89 4.89 15.70", "C 3.19 5.13 16.46", "C 3.22 6.46 17.21", "C 4.53 6.73 17.95", "C 4.53 8.05 18.72", "C 5.86 8.35 19.41", "H -3.32 -1.51 10.61", "H -1.81 -1.94 11.16", "H -2.64 0.89 10.82", "H -3.03 0.03 12.33", "H -0.59 -0.42 12.73", "H -0.21 0.41 11.17", "H -1.09 2.53 12.01", "H -1.65 1.78 13.52", "H 0.74 1.19 14.11", "H 1.29 2.00 12.64", "H -0.31 3.38 14.88", "H 0.40 4.18 13.47", "H 2.71 3.49 14.27", "H 1.97 2.73 15.68", "H 1.74 5.71 14.97", "H 1.03 4.95 16.40", "H 4.04 5.08 15.76", "H 3.35 4.30 17.19", "H 3.03 7.28 16.50", "H 2.38 6.49 17.94", "H 5.37 6.73 17.23", "H 4.74 5.90 18.65", "H 4.28 8.87 18.02", "H 3.72 8.04 19.47", "H 6.69 8.39 18.68", "H 5.84 9.32 19.94", "H 6.11 7.57 20.15", "N -7.64 1.51 10.66", "C -6.37 1.49 11.43", "C -6.17 2.85 12.09", "C -4.82 2.97 12.80", "C -4.72 4.29 13.57", "C -3.40 4.50 14.30", "C -3.37 5.79 15.12", "C -2.03 6.07 15.79", "C -2.01 7.38 16.59", "C -0.67 7.65 17.27", "C -0.62 8.97 18.04", "C 0.73 9.21 18.73", "C 0.80 10.54 19.47", "H -8.37 2.03 11.16", "H -7.99 0.54 10.47", "H -6.40 0.68 12.18", "H -5.56 1.27 10.71", "H -6.24 3.63 11.30", "H -6.98 3.03 12.81", "H -4.69 2.13 13.51", "H -4.01 2.89 12.06", "H -4.88 5.13 12.86", "H -5.55 4.35 14.30", "H -2.56 4.50 13.58", "H -3.21 3.64 14.98", "H -4.17 5.76 15.88", "H -3.63 6.65 14.46", "H -1.78 5.23 16.47", "H -1.23 6.10 15.03", "H -2.82 7.37 17.35", "H -2.25 8.22 15.91", "H -0.45 6.82 17.97", "H 0.14 7.63 16.51", "H -1.43 9.00 18.79", "H -0.82 9.81 17.34", "H 0.92 8.38 19.43", "H 1.53 9.17 17.97", "H 0.04 10.60 20.27", "H 1.78 10.70 19.94", "H 0.62 11.39 18.79"]}, "run_times": ["rev-vdW-DF2 relaxation of a molecule in VASP, with the learned potential PET-MAD-S choosing the steps, 2 runs (40 atoms): 335 to 375 s each on 32 vCPUs (AMD EPYC).", "single points of a molecule in VASP, in rev-vdW-DF2, optB88-vdW, BEEF-vdW (40 atoms): 439 s on 32 vCPUs (AMD EPYC).", "single points of a molecule in VASP, in r²SCAN+rVV10 (40 atoms): 391 s on 32 vCPUs (AMD EPYC).", "search over packings with the learned potential PET-MAD-S and D3, 3 runs (107 to 125 atoms): 488 to 787 s each on 32 vCPUs (AMD EPYC).", "rev-vdW-DF2 relaxation in VASP, with the learned potential PET-MAD-S choosing the steps, 10 runs (107 to 125 atoms): 2,061 to 5,759 s each on 32 vCPUs (AMD EPYC, Intel Xeon).", "rev-vdW-DF2 relaxation in VASP, with the learned potential PET-MAD-S choosing the steps, 7 runs (27 to 45 atoms): 1,120 to 2,552 s each on 16 vCPUs (AMD EPYC, Intel Xeon).", "single points in VASP, in rev-vdW-DF2, optB88-vdW, BEEF-vdW, 4 runs (107 to 125 atoms): 2,834 to 4,797 s each on 32 vCPUs (AMD EPYC).", "single points in VASP, in r²SCAN+rVV10, 6 runs (27 to 125 atoms): 3,649 to 10,525 s each on 32 vCPUs (AMD EPYC, Intel Xeon).", "single points in VASP, in rev-vdW-DF2, with spin, 3 runs (107 to 125 atoms): 1,269 to 1,841 s each on 32 vCPUs (AMD EPYC, Intel Xeon).", "single points in VASP, in rev-vdW-DF2, optB88-vdW, BEEF-vdW, 4 runs (27 to 45 atoms): 4,076 to 5,196 s each on 16 vCPUs (AMD EPYC, Intel Xeon)."]}